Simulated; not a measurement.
{"formula": "InMo4S8", "space_group": "F-43m", "property": "magnetic ground state among collinear orders", "method": {"name": "r²SCAN", "program": "dft", "known_error": "On insulators without a U in our tests, it told rightly whether a magnet has a net moment or is an antiferromagnet in 124 of 135, missed measured ordered moments by 0.4 μB on average, and gave an order to 9 of 22 that really have none. Its competing phases and elements may have used any of our builds. Put on one zero, their energies agreed within 0.13 meV per atom in nine of ten, but about one magnetic run in fifty ended in another state."}, "notes": ["The moments are spins alone, and a site's is that within a sphere whose radius is about 0.4 of its atom's shortest bond."], "caution": "Some of these results are doubtful; see the notes after them.", "structure": {"cell": {"a": 9.938}, "sites": [["In", "4a", 0, 0, 0], ["Mo", "16e", 0.3989, 0.3989, 0.3989], ["S", "16e", 0.1407, 0.1407, 0.1407], ["S", "16e", 0.6313, 0.6313, 0.6313]], "relaxed_in": "r²SCAN", "starting_structure": "a guess, made by putting other elements into a known structure and scaling its cell"}, "values": {"magnetic_order": "ferromagnetic", "kind_of_order_is_decided_in_this_method": false, "net_moment_μB_per_formula_unit": 1.0, "magnetisation_T": 0.048, "site_moments_μB": {"Mo": 0.17}, "list_of_orders_from_another_structure_or_filling": [{"order": "parallel spins", "energy_meV_per_magnetic_atom": 0}, {"order": "spins opposed in 2/3 of the Mo–Mo pairs at 4.17 Å", "energy_meV_per_magnetic_atom": 0.2}, {"order": "no moments", "energy_meV_per_magnetic_atom": 11.8}]}, "ground_state": {"method": "r²SCAN", "program": "dft", "energy_above_hull_meV_per_atom": 15}, "notes_on_the_results": {"notes": ["By their coarse meshes of k-points, the list's energies can be several meV off.", "The runs in the list of orders may have had another structure, spin state or filling of the orbitals than the ground state, so their energies needn't measure the coupling of its spins.", "The magnetic order is undecided, since the lowest states are too close to rank with confidence.", "This is the lowest state found from 22 collinear starts and from another calculation's result. The list's distances and energies, per Mo, are from rougher runs with fewer k-points, on the structure to which parallel spins first relaxed. With the two compared states relaxed and with the full k-points, the best other state lies 0.8 meV per Mo higher. The two may differ in their structure, moments or orbitals as well as their order, so that needn't be a coupling of the spins, and the lead may be smaller.", "Parallel spins end 29 meV per Mo lower from a later start than from an earlier one, which may come from another structure, other moments or another filling of the orbitals.", "A distortion to a lower symmetry strains the crystal by up to 1.3% and shifts atoms by up to 0.05 Å, which is averaged out in the structure that is given. Before that averaging, 3/4 of Mo has 6 S at 2.34 to 2.63 Å and 1/4 has 6 S (3 at 2.36 and 3 at 2.64 Å). Without that distortion it may have no gap.", "In r²SCAN, a gap as narrow as this crystal's is often half the real one, or less.", "The search for the ground state also went on from the structure and moments of another calculation of this crystal, which had ended lower than its usual starts, and whose times aren't counted here. That calculation began from its own structure, in space group F-43m, which may have been a measured one."]}}